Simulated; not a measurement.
{"formula": "SrTaF6", "space_group": "R-3m", "property": "Bader charges", "method": {"name": "r²SCAN, with Bader's analysis of the density", "program": "our DFT code", "known_error": "In our tests on over 100 crystals, our DFT code's and VASP's mean charges of an element differed by 0.01 e in the median, and by about 0.3 e at most, in perchlorates, where our DFT code's match a calculation with all the electrons."}, "notes": ["A Bader charge is not an oxidation state: in a salt it's usually smaller, and in an alloy it also counts how the atoms share the space.", "Our own script averages the atoms' charges, and gives any maximum of the density on a bond between two like atoms of a non-metal or metalloid to those atoms.", "The values leave out spin–orbit coupling.", "The remaining notes are on the crystal's structure and ground state.", "With spin–orbit coupling a gap in r²SCAN is usually too narrow, so it needn't be nearer the real one than the gap without.", "The magnetic orders were compared without spin–orbit coupling, which is strong on Ta, and can change which is lowest.", "r²SCAN can choose the wrong magnetic order, or give one to a crystal that really has none."], "caution": "The crystal's structure or ground state is in some doubt; see the notes after the results.", "values": {"mean_charges_e": {"Sr": 1.77, "Ta": 2.83, "F": -0.77}, "mean_basin_volumes_Å3": {"Sr": 17.9, "Ta": 11.4, "F": 17.6}}, "structure": {"cell": {"a": 6.412, "c": 14.195}, "sites": [["Sr", "3a", 0, 0, 0], ["Ta", "3b", 0, 0, 0.5], ["F", "18h", 0.1536, 0.8464, 0.5711]], "relaxed_in": "r²SCAN", "starting_structure": "a guess, made by putting other elements into a known structure and scaling its cell"}, "ground_state": {"method": "r²SCAN", "program": "our DFT code", "energy_above_hull_meV_per_atom": 143, "magnetic_order": "antiferromagnetic", "kind_of_order_is_decided_in_this_method": false}, "notes_on_the_results": {"notes": ["The basins leave out 20% of the cell, where the density is under 0.001 electrons per bohr³.", "The remaining notes are on the crystal's structure and ground state.", "The crystal's relaxation began in space group Fm-3m with 8 atoms in the primitive cell, and didn't keep that symmetry.", "The magnetic order is undecided, since the lowest states are too close to rank with confidence.", "The gap depends on the order: in r²SCAN and on the same k-points, another state, with a net moment of 1.0 μB per formula unit, has a gap that is 0.08 eV narrower.", "Without a U, the gap in r²SCAN of a compound with moments on an open d shell can be several times too narrow."]}, "run_times": {"this_property": ["Our DFT code, r²SCAN single point with Bader charges (16 atoms, 108 k-points, spin-polarised): 22 s on 16 vCPUs (AMD EPYC)."]}}